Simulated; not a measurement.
{"series": "Tensile strength of grain boundaries of Cu (fcc) with Zn", "what_changes": "the boundary, and with it the coverage", "about": "These values are gathered from the members' own records, and the series may have further members that aren't given here. A pair of members is compared in the methods that have both. The methods disagree on it if two put it in opposite orders, each by more than any stated margin, and it's otherwise too close to tell if one is within that margin. Signs are counted likewise. A percentage is null where the mean size is within the margin. Agreement between methods doesn't show that they're right.", "quantities": [{"quantity": "the ideal tensile strength, in GPa", "methods_and_checks": ["Plane-wave PAW DFT in VASP 6.6.1 (our patched build, which its runs name), at 0 K, without vibrations or spin–orbit coupling. A periodic bicrystal is stretched along its boundaries' normal, with its width held at the bulk's and no shear strain, and its atoms are relaxed at each step. The strength is the highest normal stress on that path. r²SCAN, PBEsol and RPBE each have a path of their own, on their own lattice and with their own random shaking. The cell is too small for a crack or a dislocation to start locally, so this is an ideal strength, far above a real one. In our tests, other shaking and a finer k-mesh changed 15 strengths of six boundaries by a median 2%, but one by over 10% (Cu with Bi), and moved Cu's stresses before the peak by up to 9% of its strength, and Al's by about 5%. Merely rerunning an Ir boundary that rearranges changed its strength by up to 12%. Doubling the cell's narrow side lowered the strength of Mo's Σ5 (310) by 11%, and made the Σ3 (111) of Mo and W give way sooner too, but didn't change that of NiAl's Σ5 (310). A second code, our DFT code, with the unstretched cell's height and shear relaxed, gave seven r²SCAN strengths from 5% lower to 0.5% higher. This sort passed its lab check, of the sign of a guest's effect in metals, but with no margin. By the median of two or three boundaries, r²SCAN had the right sign for 36 of 37 pairs of guest and metal that mechanical tests find embrittled, and for 4 of 6 that they find strengthened. Three of those six changes are within 2% of zero, and it wrongly has Th weaken Ir by about 30%. Two more pairs had too few values. Most of the measurements are loose, and the strengths' sizes are unchecked."], "members": [{"member": "Σ5 (210)[001] symmetric tilt boundary, at 7.0 atoms per nm²", "r²SCAN": 18.4, "PBEsol": 19.0, "RPBE": 13.5}, {"member": "Σ5 (310)[001] symmetric tilt boundary, at 4.9 atoms per nm²", "r²SCAN": 16.7, "PBEsol": 18.6, "RPBE": 12.9}], "agreement": {"margin": 1.0, "all methods": {"on_each_member's_sign": {"agree": 2, "disagree": 0}, "on_each_pair's_order": {"agree": 0, "disagree": 0, "too_close_to_tell": 1}}, "PBEsol against r²SCAN": {"on_each_member's_sign": {"agree": 2, "disagree": 0}, "on_each_pair's_order": {"agree": 0, "disagree": 0, "too_close_to_tell": 1}, "mean_difference": 1.25, "mean_absolute_difference_as_percent_of_the_mean_size": 7.1, "mean_absolute_difference_in_changes_between_members_as_percent_of_their_mean_size": 76.5}, "RPBE against r²SCAN": {"on_each_member's_sign": {"agree": 2, "disagree": 0}, "on_each_pair's_order": {"agree": 0, "disagree": 0, "too_close_to_tell": 1}, "mean_difference": -4.35, "mean_absolute_difference_as_percent_of_the_mean_size": 24.8, "mean_absolute_difference_in_changes_between_members_as_percent_of_their_mean_size": 64.7}}}, {"quantity": "its change from that of the clean boundary, in per cent", "methods_and_checks": ["Plane-wave PAW DFT in VASP 6.6.1 (our patched build, which its runs name), at 0 K, without vibrations or spin–orbit coupling. A periodic bicrystal is stretched along its boundaries' normal, with its width held at the bulk's and no shear strain, and its atoms are relaxed at each step. The strength is the highest normal stress on that path. r²SCAN, PBEsol and RPBE each have a path of their own, on their own lattice and with their own random shaking. The cell is too small for a crack or a dislocation to start locally, so this is an ideal strength, far above a real one. In our tests, other shaking and a finer k-mesh changed 15 strengths of six boundaries by a median 2%, but one by over 10% (Cu with Bi), and moved Cu's stresses before the peak by up to 9% of its strength, and Al's by about 5%. Merely rerunning an Ir boundary that rearranges changed its strength by up to 12%. Doubling the cell's narrow side lowered the strength of Mo's Σ5 (310) by 11%, and made the Σ3 (111) of Mo and W give way sooner too, but didn't change that of NiAl's Σ5 (310). A second code, our DFT code, with the unstretched cell's height and shear relaxed, gave seven r²SCAN strengths from 5% lower to 0.5% higher. This sort passed its lab check, of the sign of a guest's effect in metals, but with no margin. By the median of two or three boundaries, r²SCAN had the right sign for 36 of 37 pairs of guest and metal that mechanical tests find embrittled, and for 4 of 6 that they find strengthened. Three of those six changes are within 2% of zero, and it wrongly has Th weaken Ir by about 30%. Two more pairs had too few values. Most of the measurements are loose, and the strengths' sizes are unchecked."], "members": [{"member": "Σ5 (210)[001] symmetric tilt boundary, at 7.0 atoms per nm²", "r²SCAN": -4.0, "PBEsol": -11.1, "RPBE": -8.7}, {"member": "Σ5 (310)[001] symmetric tilt boundary, at 4.9 atoms per nm²", "r²SCAN": -4.7, "PBEsol": 0.1, "RPBE": 1.1}], "agreement": {"margin": 10.0, "all methods": {"on_each_member's_sign": {"agree": 0, "disagree": 0, "too_close_to_tell": 2}, "on_each_pair's_order": {"agree": 0, "disagree": 0, "too_close_to_tell": 1}}, "PBEsol against r²SCAN": {"on_each_member's_sign": {"agree": 0, "disagree": 0, "too_close_to_tell": 2}, "on_each_pair's_order": {"agree": 0, "disagree": 0, "too_close_to_tell": 1}, "mean_difference": -1.15, "mean_absolute_difference_as_percent_of_the_mean_size": null, "mean_absolute_difference_in_changes_between_members_as_percent_of_their_mean_size": null}, "RPBE against r²SCAN": {"on_each_member's_sign": {"agree": 0, "disagree": 0, "too_close_to_tell": 2}, "on_each_pair's_order": {"agree": 0, "disagree": 0, "too_close_to_tell": 1}, "mean_difference": 0.55, "mean_absolute_difference_as_percent_of_the_mean_size": null, "mean_absolute_difference_in_changes_between_members_as_percent_of_their_mean_size": null}}}]}